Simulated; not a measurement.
{"material": "amorphous Ge₁₃Si₅Te₇₂.₂Se₉.₈", "family": "chalcogenide glasses", "design": {"Ge": 13, "As": 0, "Sb": 0, "Si": 5, "Ga": 0, "chalcogens": {"Te": 88, "Se": 12}}, "nominal_atomic_percent": {"Ge": 13, "Si": 5, "Te": 72.16, "Se": 9.84}, "method": "One small cell of this glass, which a learned potential quenched from the melt. r²SCAN-D3 in the DFT code relaxed the atoms without spin, in a cell whose volume the potential had set, and HSE06 was run on the result. A gap lies between a cell's highest filled and lowest empty levels at Γ. The gap without tail states leaves about four orbitals per hundred atoms out of each band. The formation energy is from the elements' crystals, with no correction. The quench is many orders of magnitude faster than any real melt's, and the glass has no hydrogen or pores, so a deposited film may be denser or lighter. This composition may crystallise or unmix when it is really melted. In tests r²SCAN-D3 lowered the potential's resting cells by 20 to 75 meV/atom, so the potential's structures are approximate.", "check_against_measurements": "None of these values has been checked against measurements.", "atoms_in_the_cell": {"Ge": 10, "Se": 8, "Si": 4, "Te": 58}, "shows_crystalline_order": false, "formation_energy_ev_per_atom": 0.029, "r2scan_gap_ev": 0.736, "r2scan_gap_without_tail_states_ev": 1.094, "hse06_gap_ev": 1.073, "hse06_gap_without_tail_states_ev": 1.469, "relaxation": {"converged": true, "steps": 27, "energy_change_ev": -3.844, "largest_force_left_ev_per_angstrom": 0.049}, "structure_from_the_learned_potential": {"cubic_cell_side_angstrom": 14.191, "positions_angstrom": {"Ge": [[2.76, 3.794, 7.068], [12.774, 10.053, 1.114], [9.109, 5.438, 8.315], [11.079, 3.677, 10.758], [3.755, 6.217, 10.186], [10.564, 8.937, 7.693], [9.602, 0.933, 8.173], [6.682, 11.402, 13.484], [10.183, 7.712, 0.464], [13.425, 5.296, 0.409]], "Se": [[14.148, 3.642, 1.998], [9.695, 13.966, 10.255], [10.806, 13.466, 6.932], [9.211, 10.552, 8.852], [5.876, 6.868, 9.311], [1.959, 13.236, 11.287], [4.34, 11.925, 13.576], [11.212, 4.887, 4.398]], "Si": [[4.127, 13.489, 11.93], [10.631, 12.356, 8.922], [12.301, 3.215, 3.282], [1.535, 7.052, 12.909]], "Te": [[13.426, 1.745, 5.012], [10.371, 1.907, 2.259], [7.043, 9.526, 11.737], [7.462, 5.705, 2.569], [8.124, 13.551, 13.281], [11.563, 9.171, 13.064], [0.68, 7.397, 1.078], [12.779, 11.676, 10.08], [7.185, 4.378, 5.045], [0.767, 11.415, 0.074], [2.755, 0.638, 2.011], [7.005, 0.265, 1.427], [2.611, 10.357, 1.849], [9.001, 7.281, 6.458], [8.092, 12.726, 3.37], [1.911, 7.831, 9.229], [8.277, 1.821, 4.819], [2.386, 2.212, 13.973], [3.307, 1.445, 6.035], [13.933, 1.428, 8.478], [2.233, 0.207, 8.888], [5.698, 12.322, 4.856], [11.758, 1.827, 13.955], [10.837, 5.2, 0.257], [4.739, 1.666, 12.642], [10.38, 8.615, 2.939], [12.563, 7.016, 3.854], [7.161, 1.074, 7.301], [12.068, 10.153, 5.953], [4.028, 5.636, 5.662], [3.164, 3.726, 9.652], [1.324, 9.187, 11.577], [3.398, 11.579, 7.322], [4.302, 2.343, 3.519], [3.959, 6.376, 12.802], [6.428, 3.799, 0.844], [10.817, 3.338, 8.018], [6.666, 4.526, 8.6], [7.54, 4.85, 12.643], [0.852, 9.991, 3.984], [5.495, 9.619, 4.333], [14.046, 10.788, 7.793], [12.219, 13.338, 13.337], [8.728, 2.558, 11.579], [13.128, 1.809, 11.105], [9.846, 6.579, 10.618], [7.534, 7.777, 14.092], [13.334, 13.623, 3.485], [0.108, 5.087, 12.139], [5.789, 13.339, 10.018], [7.505, 10.249, 1.515], [1.329, 6.371, 4.928], [1.391, 12.588, 4.885], [5.185, 10.725, 9.51], [0.261, 4.542, 6.693], [3.77, 8.944, 6.399], [12.085, 7.571, 9.303], [11.073, 12.205, 1.372]]}}, "structure_relaxed_by_dft": {"cubic_cell_side_angstrom": 14.191, "positions_angstrom": {"Ge": [[2.737, 3.894, 7.137], [13.125, 9.716, 1.235], [9.089, 5.337, 8.273], [11.047, 4.492, 11.409], [3.974, 6.231, 10.143], [10.738, 8.841, 7.458], [9.7, 1.122, 8.127], [6.785, 11.559, 13.284], [10.163, 7.857, 0.259], [13.473, 5.299, 0.138]], "Se": [[13.986, 3.601, 1.761], [9.549, 13.865, 10.048], [10.898, 13.736, 6.759], [9.225, 10.613, 8.071], [6.028, 6.857, 9.123], [1.832, 12.953, 10.947], [4.383, 11.639, 13.052], [11.284, 4.767, 4.444]], "Si": [[3.932, 13.471, 11.755], [10.573, 12.391, 8.599], [12.231, 3.136, 3.124], [1.608, 7.126, 12.736]], "Te": [[13.475, 1.703, 4.841], [10.288, 1.795, 2.197], [8.068, 10.623, 11.225], [7.324, 5.606, 2.306], [7.642, 13.891, 13.986], [11.659, 9.475, 13.153], [0.845, 7.232, 0.963], [12.574, 11.934, 10.019], [6.888, 4.699, 4.926], [0.954, 10.954, 14.075], [3.106, 0.099, 2.349], [6.512, 13.401, 2.24], [3.007, 10.504, 1.932], [9.135, 7.107, 6.336], [8.506, 12.955, 4.202], [1.968, 7.533, 9.165], [7.987, 2.079, 4.701], [1.741, 0.862, 0.102], [3.651, 1.647, 6.097], [13.729, 1.541, 8.893], [2.004, 0.187, 8.803], [6.109, 12.419, 5.619], [11.034, 1.42, 13.715], [10.819, 5.27, 0.024], [3.925, 1.566, 12.811], [10.067, 8.399, 2.839], [12.3, 6.939, 3.576], [7.228, 1.367, 7.269], [12.509, 10.16, 6.026], [3.585, 5.745, 5.472], [3.443, 3.69, 9.657], [1.521, 9.3, 11.439], [3.343, 11.603, 7.315], [3.64, 2.598, 3.499], [4.085, 6.579, 12.727], [6.167, 3.496, 0.834], [10.962, 3.452, 8.164], [6.634, 4.391, 8.459], [6.652, 4.269, 12.414], [1.254, 10.031, 3.962], [5.54, 9.982, 4.368], [13.976, 10.174, 8.341], [12.666, 13.349, 13.782], [8.874, 2.875, 11.569], [13.186, 1.904, 11.595], [9.63, 6.74, 10.433], [7.652, 7.735, 13.728], [13.772, 13.756, 3.086], [0.32, 5.101, 11.917], [5.676, 13.792, 9.959], [7.05, 9.929, 1.124], [0.923, 6.657, 5.57], [1.304, 12.391, 5.377], [5.952, 11.093, 9.544], [0.144, 4.304, 6.993], [4.089, 9.061, 6.601], [12.107, 7.844, 9.435], [11.633, 12.213, 1.902]]}}, "run_times": ["a learned potential's quench at 0.5 K/ps in LAMMPS, 4 melts to a run, 4 runs (399 to 401 atoms): 4,698 to 5,566 s each on 4 vCPUs (AMD EPYC, Intel Xeon).", "a learned potential's quench of 6 small cells in LAMMPS (79 atoms): 200 s on 4 vCPUs (AMD EPYC).", "r²SCAN-D3 relaxation, 6 runs (79 to 82 atoms): 221 to 1,211 s each on 16 vCPUs (AMD EPYC, Intel Xeon).", "r²SCAN-D3 single point, 6 runs (79 to 82 atoms): 11 to 39 s each on 16 vCPUs (AMD EPYC, Intel Xeon).", "HSE06 single point, 6 runs (79 to 82 atoms): 28 to 129 s each on 16 vCPUs (AMD EPYC, Intel Xeon)."]}